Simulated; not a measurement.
{"series": "Sb clusters on Si(111), with one H on each top Si atom", "what_changes": "the number of atoms", "about": "These values are gathered from the members' own records, and the series may have further members that aren't given here. A pair of members is compared in the methods that have both. The methods disagree on it if two put it in opposite orders, each by more than any stated margin, and it's otherwise too close to tell if one is within that margin. Signs are counted likewise. A percentage is null where the mean size is within the margin. Agreement between methods doesn't show that they're right.", "quantities": [{"quantity": "heaped less flat, for the whole cluster (positive if flat is lower), in eV", "methods_and_checks": ["Slab DFT in our DFT code, on the lowest flat and heaped clusters that a search with learned potentials and DFT found. Each semilocal method relaxed those, and any hybrid's or VASP's values are single points. A positive binding is a gain. One that breaks or much stretches a bond of the slab counts as reacted, and is used only where no other was found, or where most clusters react. A cluster is heaped if an atom sits on top of others, or stands over 1.2 Å above one and clearly further from the slab, so an upright one counts. Any other is called flat, and can be tilted, puckered or even three-dimensional. Either may be a saddle. This method missed our own marks against measurements. In r²SCAN+rVV10, dimers' binding on metals had a median error of 47% (0.09 eV; always guessing the measured median gives 34%), too strong in 6 of 14, with the right sign in 10 of 11 changes over 0.1 eV. Lone atoms' binding, nearly all on metals, had a median error of 26% (0.53 eV; always guessing the measured median gives 15%), too strong in 21 of 26, with the right sign in 48 of 62 changes over 0.1 eV. Whether the flat cluster of six is the lower gave the observed wetting in 50 of 59 pairs, and wrongly said 'wets' in 9 and 'does not wet' in 0, while guessing that metals alone are wetted gets 50. No nitride, silica or passivated face was among these. The search can miss a form's lowest cluster, and the slab, its mesh or a sheet's cell can be too small. A search of twice the effort from another seed, on 25 random pairs whose surface mostly stays intact, ended over 0.1 eV lower for 8 of 129 structures and as much higher for 1 (by at most 1.2 eV, or 11% of that one's binding against free atoms). It found 6 forms that the first hadn't, and missed 3. With a denser mesh (and a metal one layer thicker) or a wider sheet, the binding per atom of 12 clusters of four against free atoms moved by at most 0.09 eV (2%). Heaped less flat moved by at most 0.11 eV (10% of its mean size), but for one case whose new search missed the lowest heap, by 2.0 eV."], "members": [{"member": "2 atoms", "note": "A reacted structure lies 1.6 eV lower in r²SCAN+rVV10. Its own record lists doubts.", "r²SCAN+rVV10": 0.03, "PBEsol": 0.02, "HSE06+D3(BJ)": 0.07}, {"member": "3 atoms", "note": "A reacted structure lies 0.9 eV lower in r²SCAN+rVV10. Its own record lists doubts.", "r²SCAN+rVV10": 0.04, "PBEsol": 0.05, "rev-vdW-DF2": 0.04}, {"member": "4 atoms", "note": "Its flat form's atoms differ in height by 0.8 Å, so that form isn't a level layer. Its own record lists doubts.", "r²SCAN+rVV10": -1.67, "rev-vdW-DF2": -1.74, "HSE06+D3(BJ)": -1.65}, {"member": "5 atoms", "note": "Its own record lists doubts.", "r²SCAN+rVV10": -0.97, "PBEsol": -1.03, "rev-vdW-DF2": -0.85}, {"member": "6 atoms", "note": "Its flat form's atoms differ in height by 1.1 Å, so that form isn't a level layer. Its own record lists doubts.", "r²SCAN+rVV10": -1.99, "PBEsol": -1.98, "rev-vdW-DF2": -1.74, "HSE06+D3(BJ)": -2.06}], "agreement": {"margin": 0.05, "all methods": {"on_each_member's_sign": {"agree": 3, "disagree": 0, "too_close_to_tell": 2}, "on_each_pair's_order": {"agree": 8, "disagree": 0, "too_close_to_tell": 2}}, "PBEsol against r²SCAN+rVV10": {"on_each_member's_sign": {"agree": 2, "disagree": 0, "too_close_to_tell": 2}, "on_each_pair's_order": {"agree": 5, "disagree": 0, "too_close_to_tell": 1}, "mean_difference": -0.0125, "mean_absolute_difference_as_percent_of_the_mean_size": 3.0, "mean_absolute_difference_in_changes_between_members_as_percent_of_their_mean_size": 3.2}, "rev-vdW-DF2 against r²SCAN+rVV10": {"on_each_member's_sign": {"agree": 3, "disagree": 0, "too_close_to_tell": 1}, "on_each_pair's_order": {"agree": 5, "disagree": 0, "too_close_to_tell": 1}, "mean_difference": 0.075, "mean_absolute_difference_as_percent_of_the_mean_size": 9.4, "mean_absolute_difference_in_changes_between_members_as_percent_of_their_mean_size": 15.9}, "HSE06+D3(BJ) against r²SCAN+rVV10": {"on_each_member's_sign": {"agree": 2, "disagree": 0, "too_close_to_tell": 1}, "on_each_pair's_order": {"agree": 3, "disagree": 0}, "mean_difference": -0.00333, "mean_absolute_difference_as_percent_of_the_mean_size": 3.5, "mean_absolute_difference_in_changes_between_members_as_percent_of_their_mean_size": 5.4}}}, {"quantity": "binding of the last atom, against a lone adatom, in eV", "methods_and_checks": ["Slab DFT in our DFT code, on the lowest flat and heaped clusters that a search with learned potentials and DFT found. Each semilocal method relaxed those, and any hybrid's or VASP's values are single points. A positive binding is a gain. One that breaks or much stretches a bond of the slab counts as reacted, and is used only where no other was found, or where most clusters react. A cluster is heaped if an atom sits on top of others, or stands over 1.2 Å above one and clearly further from the slab, so an upright one counts. Any other is called flat, and can be tilted, puckered or even three-dimensional. Either may be a saddle. This method missed our own marks against measurements. In r²SCAN+rVV10, dimers' binding on metals had a median error of 47% (0.09 eV; always guessing the measured median gives 34%), too strong in 6 of 14, with the right sign in 10 of 11 changes over 0.1 eV. Lone atoms' binding, nearly all on metals, had a median error of 26% (0.53 eV; always guessing the measured median gives 15%), too strong in 21 of 26, with the right sign in 48 of 62 changes over 0.1 eV. Whether the flat cluster of six is the lower gave the observed wetting in 50 of 59 pairs, and wrongly said 'wets' in 9 and 'does not wet' in 0, while guessing that metals alone are wetted gets 50. No nitride, silica or passivated face was among these. The search can miss a form's lowest cluster, and the slab, its mesh or a sheet's cell can be too small. A search of twice the effort from another seed, on 25 random pairs whose surface mostly stays intact, ended over 0.1 eV lower for 8 of 129 structures and as much higher for 1 (by at most 1.2 eV, or 11% of that one's binding against free atoms). It found 6 forms that the first hadn't, and missed 3. With a denser mesh (and a metal one layer thicker) or a wider sheet, the binding per atom of 12 clusters of four against free atoms moved by at most 0.09 eV (2%). Heaped less flat moved by at most 0.11 eV (10% of its mean size), but for one case whose new search missed the lowest heap, by 2.0 eV."], "members": [{"member": "2 atoms", "note": "A reacted structure lies 1.6 eV lower in r²SCAN+rVV10. Its own record lists doubts.", "r²SCAN+rVV10": 2.74, "PBEsol": 3.35, "rev-vdW-DF2": 3.18, "HSE06+D3(BJ)": 2.64}, {"member": "3 atoms", "note": "A reacted structure lies 0.9 eV lower in r²SCAN+rVV10. Its own record lists doubts.", "r²SCAN+rVV10": 2.38, "PBEsol": 2.62, "rev-vdW-DF2": 2.33}, {"member": "4 atoms", "note": "Its flat form's atoms differ in height by 0.8 Å, so that form isn't a level layer. Its own record lists doubts.", "r²SCAN+rVV10": 3.7, "PBEsol": 4.14, "rev-vdW-DF2": 3.8}, {"member": "5 atoms", "note": "Its own record lists doubts.", "r²SCAN+rVV10": 1.5, "PBEsol": 1.76, "rev-vdW-DF2": 1.61}, {"member": "6 atoms", "note": "Its flat form's atoms differ in height by 1.1 Å, so that form isn't a level layer. Its own record lists doubts.", "r²SCAN+rVV10": 2.67, "PBEsol": 3.11, "rev-vdW-DF2": 2.82}], "agreement": {"margin": 0.05, "all methods": {"on_each_member's_sign": {"agree": 5, "disagree": 0}, "on_each_pair's_order": {"agree": 10, "disagree": 0}}, "PBEsol against r²SCAN+rVV10": {"on_each_member's_sign": {"agree": 5, "disagree": 0}, "on_each_pair's_order": {"agree": 10, "disagree": 0}, "mean_difference": 0.398, "mean_absolute_difference_as_percent_of_the_mean_size": 15.3, "mean_absolute_difference_in_changes_between_members_as_percent_of_their_mean_size": 19.3}, "rev-vdW-DF2 against r²SCAN+rVV10": {"on_each_member's_sign": {"agree": 5, "disagree": 0}, "on_each_pair's_order": {"agree": 10, "disagree": 0}, "mean_difference": 0.15, "mean_absolute_difference_as_percent_of_the_mean_size": 6.5, "mean_absolute_difference_in_changes_between_members_as_percent_of_their_mean_size": 21.6}}}]}